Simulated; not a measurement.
{"formula": "Zr5GeSb2", "space_group": "I4/mcm", "property": "orbital make-up of the electronic states", "method": {"name": "r²SCAN, with Löwdin's projections of the states", "program": "our DFT code", "known_error": "In our tests on 61 crystals, our DFT code and VASP agreed within 0.05 eV on a centre and 1 point on a share nine times in ten, but another choice of orbitals often changes a share by 10 to 60% of itself, and typically moves a centre by 0.1 eV, or by 0.3 for an early metal's d and 0.7 for a metal's p."}, "notes": ["Our DFT code projects the states on free atoms' orbitals, made orthogonal by Löwdin's method, and our own script averages over energy, so counts and shares are approximate.", "A shell's centre is the mean energy of the middle 80% of its filled states, over all its element's atoms, and its marks are the means around their 10% and 90% points. Its count includes its share of the bonds, so a formally empty shell has one too.", "Energies are from the Fermi level, and states are counted down to −17 eV. A shell may have gaps between its marks, so its centre is a mean and needn't be a level. Weight in a distant band can pull a mark far out, and the centre too.", "Densities of states are of both spins, and are converged to about 5%, except beside narrow peaks and in dips. Those at the Fermi level are averaged over about 0.1 eV, so beside a steep edge they take in its tail.", "The rest of the states lies in shells that aren't named, such as most elements' outer s, or in no orbital, as between the atoms. Most metals' empty p shells aren't projected on, so their neighbours' counts and shares take in part of that weight.", "These states are calculated without spin–orbit coupling, which would split Sb 5p."], "structure": {"cell": {"a": 11.097, "c": 5.517}, "sites": [["Zr", "4b", 0, 0.5, 0.25], ["Zr", "16k", 0.0748, 0.2114, 0], ["Ge", "4a", 0, 0, 0.25], ["Sb", "8h", 0.1641, 0.6641, 0]], "relaxed_in": "r²SCAN", "starting_structure": "a guess, made by putting other elements into another crystal's structure, and relaxing or resizing it with learned potentials"}, "values": {"filled_shells": {"Zr 4d": {"electrons_per_atom": 3.2, "centre_eV": -1.89, "lower_mark_eV": -5.5, "upper_mark_eV": -0.4}, "Ge 4s": {"electrons_per_atom": 1.3, "centre_eV": -9.31, "lower_mark_eV": -10.9, "upper_mark_eV": -5.8}, "Ge 4p": {"electrons_per_atom": 2.9, "centre_eV": -3.38, "lower_mark_eV": -6.3, "upper_mark_eV": -1.9}, "Sb 5s": {"electrons_per_atom": 1.4, "centre_eV": -10.32, "lower_mark_eV": -10.9, "upper_mark_eV": -8.8}, "Sb 5p": {"electrons_per_atom": 3.6, "centre_eV": -3.73, "lower_mark_eV": -5.2, "upper_mark_eV": -2.3}}, "states_at_the_fermi_level_per_eV_per_atom": 0.58, "mean_states_per_eV_per_atom_in_ranges_from_the_fermi_level": {"−1.5 to 0 eV": 0.83, "−0.3 to 0 eV": 0.54, "0 to 0.3 eV": 0.71, "0 to 1.5 eV": 0.62}, "shares_at_the_fermi_level_percent": {"Zr 4d": 87, "Sb 5p": 3, "Ge 4p": 2, "the rest": 7}, "states_at_the_fermi_level_per_eV_per_atom_of_its_element": {"Zr 4d": 0.81, "Ge 4s": 0.006, "Ge 4p": 0.1, "Sb 5s": 0.008, "Sb 5p": 0.08}}, "ground_state": {"method": "r²SCAN", "program": "our DFT code", "energy_above_hull_meV_per_atom": 1, "magnetic_order": "none"}, "notes_on_the_results": {"notes": ["Within 1.5 eV of the Fermi level the density of states, per eV and atom and averaged over about 0.1 eV, is highest (1.34) at −0.80 eV. It stays above half of that from −1.33 to −0.53 eV. Within 1.5 eV of the Fermi level it is lowest (0.44) at +0.70 eV."]}, "run_times": {"this_property": ["Our DFT code, r²SCAN single point with density of states (16 atoms, 7×7×7 k-mesh, 13×13×13 k-mesh for the density of states): 56 s on 16 vCPUs (AMD EPYC)."]}}